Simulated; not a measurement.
{"formula": "Ra2CeIrO6", "space_group": "Fm-3m", "property": "magnetic ground state among collinear orders", "method": {"name": "r²SCAN", "program": "The DFT code, and the DFT code for spin–orbit coupling, in r²SCAN's locally collinear form", "known_error": "On oxides and halides that come out as metals without a U in our tests, it told rightly whether a magnet has a net moment or is an antiferromagnet in 25 of 44, and gave moments to 32 of 38 that have no magnetic order."}, "notes": ["The moments are spins alone, and a site's is that within a sphere whose radius is about 0.4 of its atom's shortest bond. That holds only a third to three quarters of a 4d or 5d ion's spin.", "The values with spin–orbit coupling rest on a further run, with no atom moved and the spins started along c. All the others leave it out.", "Nearly all the compounds of Ra from which the hull is built are copies of like elements' compounds, so a missing competing phase is likelier than usual.", "r²SCAN leaves the 4f electron of trivalent Ce at the Fermi level, which can make an insulator a metal. A partly filled 4f shell has several states in r²SCAN, and a calculation can end in one that is up to 0.1 eV per atom above the lowest.", "Without a U, r²SCAN can turn an insulating oxide or halide with moments into a metal.", "The magnetic orders were compared without spin–orbit coupling, which is strong on Ir, and can change which is lowest.", "r²SCAN can give a metal moments that are too large, or that the real one lacks, and can choose the wrong order."], "caution": "Some of these results are doubtful; see the notes after them.", "structure": {"cell": {"a": 8.514}, "sites": [["Ra", "8c", 0.25, 0.25, 0.25], ["Ce", "4a", 0, 0, 0], ["Ir", "4b", 0.5, 0.5, 0.5], ["O", "24e", 0.2635, 0, 0]], "relaxed_in": "r²SCAN", "starting_structure": "a guess, made by putting other elements into another crystal's structure, with its cell estimated from like compounds, by learned potentials and a fit to DFT's volumes"}, "values": {"magnetic_order": "ferromagnetic", "kind_of_order_is_decided_in_this_method": true, "net_moment_μB_per_formula_unit": 1.0, "magnetisation_T": 0.076, "site_moments_μB": {"Ce": -0.06, "Ir": 0.48, "O": 0.06}, "spin_polarisation_at_fermi_level_percent": -100, "whole_band_gap_of_the_insulating_spin_eV": 1.21, "with_spin_orbit": {"sizes_of_spin_moments_μB": {"Ir": 0.09}, "net_spin_moment_μB_per_formula_unit": 0.21}, "without_it_on_the_same_k_points": {"sizes_of_spin_moments_μB": {"Ir": 0.48}, "net_spin_moment_μB_per_formula_unit": 1.0}, "list_of_orders": [{"order": "parallel spins", "energy_meV_per_magnetic_atom": 0}, {"order": "spins opposed in 1/4 of the Ir–Ir pairs at 6.02 Å", "energy_meV_per_magnetic_atom": 20}, {"order": "spins opposed in half of the Ir–Ir pairs at 6.02 Å (0.4 μB on Ir)", "energy_meV_per_magnetic_atom": 28}, {"order": "spins opposed in 2/3 of the Ir–Ir pairs at 6.02 Å (0.3 μB on Ir)", "energy_meV_per_magnetic_atom": 40}]}, "ground_state": {"method": "r²SCAN", "program": "The DFT code, and the DFT code for spin–orbit coupling, in r²SCAN's locally collinear form", "energy_above_hull_meV_per_atom": 0}, "notes_on_the_results": {"notes": ["By their coarse meshes of k-points, the list's energies can be several meV off.", "The polarisation is averaged over about 0.1 eV, and is negative since it favours the minority spin.", "This is the lowest state found from nine collinear starts. The list's distances and energies, per Ir, are from rougher runs with fewer k-points, on the structure relaxed from parallel spins. With the full k-points, and relaxed only where that promised a gain, the best other state of short period (spins opposed in half of the pairs at 6.02 Å) lies 26 meV per Ir higher. An order that turns over less often, as with two layers up and two down, or unevenly, as with one spin in four, lies closer to parallel spins, at +20 meV per Ir in the rougher runs, but isn't counted as the best other state. The list leaves out the state without moments, which lies at +48.", "The Ir ions lie on a symmetry axis and, by a rough count from the net moment, may have their d level partly filled. Uniform strains that split it led to no clearly lower state, but no run started from a Jahn–Teller distortion that alternates from ion to ion. So r²SCAN could have missed a gap that needs such a distortion, or an order of the orbitals or charges.", "It is a half-metal, with its gap in the majority spin.", "Spin–orbit coupling takes the ground state's density of states at the Fermi level from 0.41 to 0.18 per eV per atom.", "The run with the coupling was started afresh, and also from larger moments. The starts ended within 0.1 meV per atom of each other, and the first is given.", "With spin–orbit coupling, Ir's spin density can point many ways within each atom, and r²SCAN has no unique form for that. The run with it takes the locally collinear form, which follows the spin's direction at each point. The gap and Ir's spin can depend strongly on that choice, and on the code. The projected form, which is the DFT code's default and takes only the spin along one axis, tends to give narrower gaps, and the multicollinear form wider ones. None is known to be the most accurate.", "The integral of the spin density's size, whatever its direction, is 0.89 μB per formula unit with the coupling and 1.19 without it."]}}